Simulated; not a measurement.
{"series": "Thermal ALD from Ru(chd)(CO)3 and HCOOH", "what_changes": "the film or its face", "about": "These values are gathered from the members' own records, and the series may have further members that aren't given here. A pair of members is compared in the methods that have both. The methods disagree on it if two put it in opposite orders, each by more than any stated margin, and it's otherwise too close to tell if one is within that margin. Signs are counted likewise. A percentage is null where the mean size is within the margin. Agreement between methods doesn't show that they're right.", "quantities": [{"quantity": "the lowest temperature at which the film grows, limited or not, in K", "methods_and_checks": ["Our own mean-field simulations of thermal ALD on one face of the film, every 25 °C from 50 to 650 °C, with rate constants from plane-wave DFT: rev-vdW-DF2's structures and vibrations, and each functional's single points. Doses are 10 Pa of the precursor for 2 s and 100 Pa of each co-reactant for 10 s. optB88-vdW is close kin to rev-vdW-DF2, and RPBE has no dispersion, which can give a molecule a false barrier to landing. The model has only the film's own surface and buries free carbon only where a quantity says so, so it can miss the decomposition that ends a real window. It assumes that by-products never return, so that an uphill cycle can run, that a dose of Si or B limits itself, and that just one layer of a compound film can react in a cycle, and mixes freely. It also assumes that H and a co-reactant's own species don't crowd the precursor's, though in DFT's layers they do. Many windows rest on that, so a note gives rev-vdW-DF2's value with shared crowding where it differs. Each cycle has its own list of steps, whose choice can change a carbon-bearing precursor's growth hundreds of times, and decide whether there is any. A full layer can jam, since a step's products need their whole size in it, which can give a false lack of growth. Growth can be very sensitive to those sizes: making one residue 7% smaller cut one cycle's a hundredfold, and giving fragments that differ only in H their own sizes, in place of one, moved some onsets by over 200 K, in several functionals alike. Growth counts as the film's where it's near its composition, the precursor doesn't go on depositing with its residues, and no one foreign solid stays favoured, with over one atom a nm² of its foreign elements on the face, through all the doses (in unlimited growth, the precursor's) of the last cycle, or of most of the last ones where they swing. One usually is after some dose, so a real film may be impure. Growth doesn't count as self-limited where a longer dose of the precursor, or of a co-reactant with Al or Zn, was found to raise the deposit steeply, to several layers. All four functionals put every checked deposition from a halide, a carbonyl or RuO4 too far uphill, by about half of its enthalpy's mean size, so a lack of growth, or etching, may be false even where they agree. This model missed our pass mark against published processes (70% of each outcome right, and temperatures within 50 K, better than guessing their median and 75% in order). So did an earlier version, whose cases guided its changes. It ran at its own doses, on flat faces, and is fitted to no case, but wasn't built blind to any. Growth counted, self-limited or not, at any temperature that the paper tried, unless one foreign solid stayed favoured. The figures are rev-vdW-DF2's. Its new cases are too few for a pass. Of 6 processes that grew the metal, it grew it in 3, but all of those are just old cases with one more dose. In 6 that grew an oxide or a nitride, it grew no metal, but nothing else either. For 7 precursors, its temperatures of decomposition were a mean 219 K from the published ones (42% of the absolute temperature; +162 K with its sign), or 120 K (23%; +40 K) if their carbon can become graphite, against 85 K for guessing their median. Many of the published ones are only upper bounds, and one is disputed. On the old cases, which are no test of the changes, it grew the metal in 19 of the 24 that did (RPBE in 4, and rev-vdW-DF2 in 2 if every adsorbate crowds every other), and wrongly in 3 of the 11 that didn't. It was off by 78 K (16%; +58 K) in 18 lowest reported temperatures of growth, against 47 K for guessing, and by 267 K (50%; +255 K) in 8 of decomposition, or 126 K (24%; +37 K) with graphite, against 86 K. Temperatures outside 50 to 650 °C count as those ends, and without graphite 9 of the 15 precursors didn't decompose below 650 °C. Most of the processes that grew the metal burn the ligands of Ru, Rh or Ir, and none confirms the model's growth from a chloride, or of a silicide or an aluminide. The model also missed our pass mark on published processes for Co, Cu, Ni, Pt, W and four nitrides, with no silicide or aluminide among them. They were listed beforehand, but the model was then changed after runs on closely related cycles, and a few weren't calculated. In rev-vdW-DF2 it grew the metal in 13 of 15 that did (7 if every adsorbate crowds every other, and 4 in RPBE), though two of those were only a Cu precursor's own decomposition. The count stayed at 13 until more of nitrogen's steps were added, which made it 14, but that came after these results had been seen, so the gain is no test. It grew the metal in just 2 of 12 more that had been set aside as poorer tests. It grew a conducting nitride in 2 of 10 that did, and only from 450 °C. Of 28 that gave an oxide, another nitride or nothing, it wrongly grew the conductor in 11 (4 with that crowding), and nothing in 14. With O₂ or O₃ as the only co-reactant, all 12 processes of Co, Cu, Ni and W really gave oxides, but it gave the metal in 7. It was off by a mean 122 K (23% of the absolute temperature; +89 K with its sign) in 11 lowest reported temperatures of growth, most of all on the nitrides, against 79 K for guessing their median. In 11 temperatures of decomposition, many only bounds and none on Cu or Ni, it was off by 264 K (51%; +264 K), or 135 K (26%; +84 K) with graphite, against 66 K. Those figures count as 650 °C the 2 that didn't grow below that, and the 7 that didn't decompose (1 with graphite)."], "members": [{"member": "Ru(0001)", "note": "None up to 923 K in rev-vdW-DF2 and optB88-vdW. How much of it would form wasn't calculated. The precursor's carbon has no sink in the model's main runs, so any that stays shuts the face, and limits the growth by assumption. A lack of deposition by the precursor alone, or a window's upper end, is therefore no sign that it's stable. In the other limit, if its carbon can also become graphite with no barrier, which may be too easy, the precursor alone first goes on depositing at 100 °C in rev-vdW-DF2. Only bare C atoms and chains become graphite, so any other fragments can jam the face, and delay that by over 100 K."}, {"member": "Ru(10-11)", "note": "Perhaps lower in RPBE. With shared crowding, 348 K. The cycles already deposit from 348 K in rev-vdW-DF2 (solid C) and 348 K in optB88-vdW (solid C), and only the favouring of that solid keeps this from counting. How much of it would form wasn't calculated. As the precursor lands, a ligand already lets go of much of its hold on the metal, so its binding includes that, and its first barriers aren't those of the whole molecule. Whether a search finds such a form is partly chance, and can make similar precursors' binding differ by over 2 eV. The precursor's carbon has no sink in the model's main runs, so any that stays shuts the face, and limits the growth by assumption. A lack of deposition by the precursor alone, or a window's upper end, is therefore no sign that it's stable. In the other limit, if its carbon can also become graphite with no barrier, which may be too easy, the precursor alone first goes on depositing at 75 °C in rev-vdW-DF2. Only bare C atoms and chains become graphite, so any other fragments can jam the face, and delay that by over 100 K. At 350 to 375 °C in RPBE the cycles don't settle, but swing, and their mean is given. Such swings need the model's uniform layer, and may not be real.", "optB88-vdW": 448.0}, {"member": "Ru(10-15)", "note": "Perhaps lower in optB88-vdW and RPBE. With shared crowding, 473 K. How much of it would form wasn't calculated. In the model all sites are alike, and each fragment and top has the best place that was found, so on this face every site can act as the step's edge, and the terraces have no paths of their own. As the precursor lands, a ligand already lets go of much of its hold on the metal, so its binding includes that, and its first barriers aren't those of the whole molecule. Whether a search finds such a form is partly chance, and can make similar precursors' binding differ by over 2 eV. The precursor's carbon has no sink in the model's main runs, so any that stays shuts the face, and limits the growth by assumption. A lack of deposition by the precursor alone, or a window's upper end, is therefore no sign that it's stable. In the other limit, if its carbon can also become graphite with no barrier, which may be too easy, the precursor alone first goes on depositing at 50 °C in rev-vdW-DF2. Only bare C atoms and chains become graphite, so any other fragments can jam the face, and delay that by over 100 K. ", "rev-vdW-DF2": 448.0, "r²SCAN+rVV10": 523.0}]}, {"quantity": "the lowest temperature at which the precursor by itself goes on depositing its metal, or a carbide, nitride, oxide or phosphide of it, in K", "methods_and_checks": ["Our own mean-field simulations of thermal ALD on one face of the film, every 25 °C from 50 to 650 °C, with rate constants from plane-wave DFT: rev-vdW-DF2's structures and vibrations, and each functional's single points. Doses are 10 Pa of the precursor for 2 s and 100 Pa of each co-reactant for 10 s. optB88-vdW is close kin to rev-vdW-DF2, and RPBE has no dispersion, which can give a molecule a false barrier to landing. The model has only the film's own surface and buries free carbon only where a quantity says so, so it can miss the decomposition that ends a real window. It assumes that by-products never return, so that an uphill cycle can run, that a dose of Si or B limits itself, and that just one layer of a compound film can react in a cycle, and mixes freely. It also assumes that H and a co-reactant's own species don't crowd the precursor's, though in DFT's layers they do. Many windows rest on that, so a note gives rev-vdW-DF2's value with shared crowding where it differs. Each cycle has its own list of steps, whose choice can change a carbon-bearing precursor's growth hundreds of times, and decide whether there is any. A full layer can jam, since a step's products need their whole size in it, which can give a false lack of growth. Growth can be very sensitive to those sizes: making one residue 7% smaller cut one cycle's a hundredfold, and giving fragments that differ only in H their own sizes, in place of one, moved some onsets by over 200 K, in several functionals alike. Growth counts as the film's where it's near its composition, the precursor doesn't go on depositing with its residues, and no one foreign solid stays favoured, with over one atom a nm² of its foreign elements on the face, through all the doses (in unlimited growth, the precursor's) of the last cycle, or of most of the last ones where they swing. One usually is after some dose, so a real film may be impure. Growth doesn't count as self-limited where a longer dose of the precursor, or of a co-reactant with Al or Zn, was found to raise the deposit steeply, to several layers. All four functionals put every checked deposition from a halide, a carbonyl or RuO4 too far uphill, by about half of its enthalpy's mean size, so a lack of growth, or etching, may be false even where they agree. This model missed our pass mark against published processes (70% of each outcome right, and temperatures within 50 K, better than guessing their median and 75% in order). So did an earlier version, whose cases guided its changes. It ran at its own doses, on flat faces, and is fitted to no case, but wasn't built blind to any. Growth counted, self-limited or not, at any temperature that the paper tried, unless one foreign solid stayed favoured. The figures are rev-vdW-DF2's. Its new cases are too few for a pass. Of 6 processes that grew the metal, it grew it in 3, but all of those are just old cases with one more dose. In 6 that grew an oxide or a nitride, it grew no metal, but nothing else either. For 7 precursors, its temperatures of decomposition were a mean 219 K from the published ones (42% of the absolute temperature; +162 K with its sign), or 120 K (23%; +40 K) if their carbon can become graphite, against 85 K for guessing their median. Many of the published ones are only upper bounds, and one is disputed. On the old cases, which are no test of the changes, it grew the metal in 19 of the 24 that did (RPBE in 4, and rev-vdW-DF2 in 2 if every adsorbate crowds every other), and wrongly in 3 of the 11 that didn't. It was off by 78 K (16%; +58 K) in 18 lowest reported temperatures of growth, against 47 K for guessing, and by 267 K (50%; +255 K) in 8 of decomposition, or 126 K (24%; +37 K) with graphite, against 86 K. Temperatures outside 50 to 650 °C count as those ends, and without graphite 9 of the 15 precursors didn't decompose below 650 °C. Most of the processes that grew the metal burn the ligands of Ru, Rh or Ir, and none confirms the model's growth from a chloride, or of a silicide or an aluminide. The model also missed our pass mark on published processes for Co, Cu, Ni, Pt, W and four nitrides, with no silicide or aluminide among them. They were listed beforehand, but the model was then changed after runs on closely related cycles, and a few weren't calculated. In rev-vdW-DF2 it grew the metal in 13 of 15 that did (7 if every adsorbate crowds every other, and 4 in RPBE), though two of those were only a Cu precursor's own decomposition. The count stayed at 13 until more of nitrogen's steps were added, which made it 14, but that came after these results had been seen, so the gain is no test. It grew the metal in just 2 of 12 more that had been set aside as poorer tests. It grew a conducting nitride in 2 of 10 that did, and only from 450 °C. Of 28 that gave an oxide, another nitride or nothing, it wrongly grew the conductor in 11 (4 with that crowding), and nothing in 14. With O₂ or O₃ as the only co-reactant, all 12 processes of Co, Cu, Ni and W really gave oxides, but it gave the metal in 7. It was off by a mean 122 K (23% of the absolute temperature; +89 K with its sign) in 11 lowest reported temperatures of growth, most of all on the nitrides, against 79 K for guessing their median. In 11 temperatures of decomposition, many only bounds and none on Cu or Ni, it was off by 264 K (51%; +264 K), or 135 K (26%; +84 K) with graphite, against 66 K. Those figures count as 650 °C the 2 that didn't grow below that, and the 7 that didn't decompose (1 with graphite)."], "members": [{"member": "Ru(0001)", "note": "The precursor's carbon has no sink in the model's main runs, so any that stays shuts the face, and limits the growth by assumption. A lack of deposition by the precursor alone, or a window's upper end, is therefore no sign that it's stable. In the other limit, if its carbon can also become graphite with no barrier, which may be too easy, the precursor alone first goes on depositing at 100 °C in rev-vdW-DF2. Only bare C atoms and chains become graphite, so any other fragments can jam the face, and delay that by over 100 K.", "optB88-vdW": 348.0}, {"member": "Ru(10-11)", "note": "Perhaps lower in RPBE. As the precursor lands, a ligand already lets go of much of its hold on the metal, so its binding includes that, and its first barriers aren't those of the whole molecule. Whether a search finds such a form is partly chance, and can make similar precursors' binding differ by over 2 eV. The precursor's carbon has no sink in the model's main runs, so any that stays shuts the face, and limits the growth by assumption. A lack of deposition by the precursor alone, or a window's upper end, is therefore no sign that it's stable. In the other limit, if its carbon can also become graphite with no barrier, which may be too easy, the precursor alone first goes on depositing at 75 °C in rev-vdW-DF2. Only bare C atoms and chains become graphite, so any other fragments can jam the face, and delay that by over 100 K.", "rev-vdW-DF2": 348.0, "optB88-vdW": 348.0}, {"member": "Ru(10-15)", "note": "Perhaps lower in rev-vdW-DF2, optB88-vdW and RPBE. In the model all sites are alike, and each fragment and top has the best place that was found, so on this face every site can act as the step's edge, and the terraces have no paths of their own. As the precursor lands, a ligand already lets go of much of its hold on the metal, so its binding includes that, and its first barriers aren't those of the whole molecule. Whether a search finds such a form is partly chance, and can make similar precursors' binding differ by over 2 eV. The precursor's carbon has no sink in the model's main runs, so any that stays shuts the face, and limits the growth by assumption. A lack of deposition by the precursor alone, or a window's upper end, is therefore no sign that it's stable. In the other limit, if its carbon can also become graphite with no barrier, which may be too easy, the precursor alone first goes on depositing at 50 °C in rev-vdW-DF2. Only bare C atoms and chains become graphite, so any other fragments can jam the face, and delay that by over 100 K.", "r²SCAN+rVV10": 348.0}]}, {"quantity": "the lowest temperature at which one dose of the precursor by itself leaves a C atom a nm² in broken ligands, in K", "methods_and_checks": ["Our own mean-field simulations of thermal ALD on one face of the film, every 25 °C from 50 to 650 °C, with rate constants from plane-wave DFT: rev-vdW-DF2's structures and vibrations, and each functional's single points. Doses are 10 Pa of the precursor for 2 s and 100 Pa of each co-reactant for 10 s. optB88-vdW is close kin to rev-vdW-DF2, and RPBE has no dispersion, which can give a molecule a false barrier to landing. The model has only the film's own surface and buries free carbon only where a quantity says so, so it can miss the decomposition that ends a real window. It assumes that by-products never return, so that an uphill cycle can run, that a dose of Si or B limits itself, and that just one layer of a compound film can react in a cycle, and mixes freely. It also assumes that H and a co-reactant's own species don't crowd the precursor's, though in DFT's layers they do. Many windows rest on that, so a note gives rev-vdW-DF2's value with shared crowding where it differs. Each cycle has its own list of steps, whose choice can change a carbon-bearing precursor's growth hundreds of times, and decide whether there is any. A full layer can jam, since a step's products need their whole size in it, which can give a false lack of growth. Growth can be very sensitive to those sizes: making one residue 7% smaller cut one cycle's a hundredfold, and giving fragments that differ only in H their own sizes, in place of one, moved some onsets by over 200 K, in several functionals alike. Growth counts as the film's where it's near its composition, the precursor doesn't go on depositing with its residues, and no one foreign solid stays favoured, with over one atom a nm² of its foreign elements on the face, through all the doses (in unlimited growth, the precursor's) of the last cycle, or of most of the last ones where they swing. One usually is after some dose, so a real film may be impure. Growth doesn't count as self-limited where a longer dose of the precursor, or of a co-reactant with Al or Zn, was found to raise the deposit steeply, to several layers. All four functionals put every checked deposition from a halide, a carbonyl or RuO4 too far uphill, by about half of its enthalpy's mean size, so a lack of growth, or etching, may be false even where they agree. This model missed our pass mark against published processes (70% of each outcome right, and temperatures within 50 K, better than guessing their median and 75% in order). So did an earlier version, whose cases guided its changes. It ran at its own doses, on flat faces, and is fitted to no case, but wasn't built blind to any. Growth counted, self-limited or not, at any temperature that the paper tried, unless one foreign solid stayed favoured. The figures are rev-vdW-DF2's. Its new cases are too few for a pass. Of 6 processes that grew the metal, it grew it in 3, but all of those are just old cases with one more dose. In 6 that grew an oxide or a nitride, it grew no metal, but nothing else either. For 7 precursors, its temperatures of decomposition were a mean 219 K from the published ones (42% of the absolute temperature; +162 K with its sign), or 120 K (23%; +40 K) if their carbon can become graphite, against 85 K for guessing their median. Many of the published ones are only upper bounds, and one is disputed. On the old cases, which are no test of the changes, it grew the metal in 19 of the 24 that did (RPBE in 4, and rev-vdW-DF2 in 2 if every adsorbate crowds every other), and wrongly in 3 of the 11 that didn't. It was off by 78 K (16%; +58 K) in 18 lowest reported temperatures of growth, against 47 K for guessing, and by 267 K (50%; +255 K) in 8 of decomposition, or 126 K (24%; +37 K) with graphite, against 86 K. Temperatures outside 50 to 650 °C count as those ends, and without graphite 9 of the 15 precursors didn't decompose below 650 °C. Most of the processes that grew the metal burn the ligands of Ru, Rh or Ir, and none confirms the model's growth from a chloride, or of a silicide or an aluminide. The model also missed our pass mark on published processes for Co, Cu, Ni, Pt, W and four nitrides, with no silicide or aluminide among them. They were listed beforehand, but the model was then changed after runs on closely related cycles, and a few weren't calculated. In rev-vdW-DF2 it grew the metal in 13 of 15 that did (7 if every adsorbate crowds every other, and 4 in RPBE), though two of those were only a Cu precursor's own decomposition. The count stayed at 13 until more of nitrogen's steps were added, which made it 14, but that came after these results had been seen, so the gain is no test. It grew the metal in just 2 of 12 more that had been set aside as poorer tests. It grew a conducting nitride in 2 of 10 that did, and only from 450 °C. Of 28 that gave an oxide, another nitride or nothing, it wrongly grew the conductor in 11 (4 with that crowding), and nothing in 14. With O₂ or O₃ as the only co-reactant, all 12 processes of Co, Cu, Ni and W really gave oxides, but it gave the metal in 7. It was off by a mean 122 K (23% of the absolute temperature; +89 K with its sign) in 11 lowest reported temperatures of growth, most of all on the nitrides, against 79 K for guessing their median. In 11 temperatures of decomposition, many only bounds and none on Cu or Ni, it was off by 264 K (51%; +264 K), or 135 K (26%; +84 K) with graphite, against 66 K. Those figures count as 650 °C the 2 that didn't grow below that, and the 7 that didn't decompose (1 with graphite)."], "members": [{"member": "Ru(0001)", "note": "With shared crowding, 623 K. The precursor's carbon has no sink in the model's main runs, so any that stays shuts the face, and limits the growth by assumption. A lack of deposition by the precursor alone, or a window's upper end, is therefore no sign that it's stable. In the other limit, if its carbon can also become graphite with no barrier, which may be too easy, the precursor alone first goes on depositing at 100 °C in rev-vdW-DF2. Only bare C atoms and chains become graphite, so any other fragments can jam the face, and delay that by over 100 K.", "rev-vdW-DF2": 598.0, "r²SCAN+rVV10": 623.0, "optB88-vdW": 573.0}, {"member": "Ru(10-11)", "note": "As the precursor lands, a ligand already lets go of much of its hold on the metal, so its binding includes that, and its first barriers aren't those of the whole molecule. Whether a search finds such a form is partly chance, and can make similar precursors' binding differ by over 2 eV. The precursor's carbon has no sink in the model's main runs, so any that stays shuts the face, and limits the growth by assumption. A lack of deposition by the precursor alone, or a window's upper end, is therefore no sign that it's stable. In the other limit, if its carbon can also become graphite with no barrier, which may be too easy, the precursor alone first goes on depositing at 75 °C in rev-vdW-DF2. Only bare C atoms and chains become graphite, so any other fragments can jam the face, and delay that by over 100 K.", "rev-vdW-DF2": 598.0, "r²SCAN+rVV10": 623.0, "optB88-vdW": 623.0, "RPBE": 548.0}, {"member": "Ru(10-15)", "note": "In the model all sites are alike, and each fragment and top has the best place that was found, so on this face every site can act as the step's edge, and the terraces have no paths of their own. As the precursor lands, a ligand already lets go of much of its hold on the metal, so its binding includes that, and its first barriers aren't those of the whole molecule. Whether a search finds such a form is partly chance, and can make similar precursors' binding differ by over 2 eV. The precursor's carbon has no sink in the model's main runs, so any that stays shuts the face, and limits the growth by assumption. A lack of deposition by the precursor alone, or a window's upper end, is therefore no sign that it's stable. In the other limit, if its carbon can also become graphite with no barrier, which may be too easy, the precursor alone first goes on depositing at 50 °C in rev-vdW-DF2. Only bare C atoms and chains become graphite, so any other fragments can jam the face, and delay that by over 100 K.", "rev-vdW-DF2": 348.0}]}, {"quantity": "the lowest temperature at which the precursor by itself goes on depositing if its carbon can also become graphite with no barrier, in K", "methods_and_checks": ["Our own mean-field simulations of thermal ALD on one face of the film, every 25 °C from 50 to 650 °C, with rate constants from plane-wave DFT: rev-vdW-DF2's structures and vibrations, and each functional's single points. Doses are 10 Pa of the precursor for 2 s and 100 Pa of each co-reactant for 10 s. optB88-vdW is close kin to rev-vdW-DF2, and RPBE has no dispersion, which can give a molecule a false barrier to landing. The model has only the film's own surface and buries free carbon only where a quantity says so, so it can miss the decomposition that ends a real window. It assumes that by-products never return, so that an uphill cycle can run, that a dose of Si or B limits itself, and that just one layer of a compound film can react in a cycle, and mixes freely. It also assumes that H and a co-reactant's own species don't crowd the precursor's, though in DFT's layers they do. Many windows rest on that, so a note gives rev-vdW-DF2's value with shared crowding where it differs. Each cycle has its own list of steps, whose choice can change a carbon-bearing precursor's growth hundreds of times, and decide whether there is any. A full layer can jam, since a step's products need their whole size in it, which can give a false lack of growth. Growth can be very sensitive to those sizes: making one residue 7% smaller cut one cycle's a hundredfold, and giving fragments that differ only in H their own sizes, in place of one, moved some onsets by over 200 K, in several functionals alike. Growth counts as the film's where it's near its composition, the precursor doesn't go on depositing with its residues, and no one foreign solid stays favoured, with over one atom a nm² of its foreign elements on the face, through all the doses (in unlimited growth, the precursor's) of the last cycle, or of most of the last ones where they swing. One usually is after some dose, so a real film may be impure. Growth doesn't count as self-limited where a longer dose of the precursor, or of a co-reactant with Al or Zn, was found to raise the deposit steeply, to several layers. All four functionals put every checked deposition from a halide, a carbonyl or RuO4 too far uphill, by about half of its enthalpy's mean size, so a lack of growth, or etching, may be false even where they agree. This model missed our pass mark against published processes (70% of each outcome right, and temperatures within 50 K, better than guessing their median and 75% in order). So did an earlier version, whose cases guided its changes. It ran at its own doses, on flat faces, and is fitted to no case, but wasn't built blind to any. Growth counted, self-limited or not, at any temperature that the paper tried, unless one foreign solid stayed favoured. The figures are rev-vdW-DF2's. Its new cases are too few for a pass. Of 6 processes that grew the metal, it grew it in 3, but all of those are just old cases with one more dose. In 6 that grew an oxide or a nitride, it grew no metal, but nothing else either. For 7 precursors, its temperatures of decomposition were a mean 219 K from the published ones (42% of the absolute temperature; +162 K with its sign), or 120 K (23%; +40 K) if their carbon can become graphite, against 85 K for guessing their median. Many of the published ones are only upper bounds, and one is disputed. On the old cases, which are no test of the changes, it grew the metal in 19 of the 24 that did (RPBE in 4, and rev-vdW-DF2 in 2 if every adsorbate crowds every other), and wrongly in 3 of the 11 that didn't. It was off by 78 K (16%; +58 K) in 18 lowest reported temperatures of growth, against 47 K for guessing, and by 267 K (50%; +255 K) in 8 of decomposition, or 126 K (24%; +37 K) with graphite, against 86 K. Temperatures outside 50 to 650 °C count as those ends, and without graphite 9 of the 15 precursors didn't decompose below 650 °C. Most of the processes that grew the metal burn the ligands of Ru, Rh or Ir, and none confirms the model's growth from a chloride, or of a silicide or an aluminide. The model also missed our pass mark on published processes for Co, Cu, Ni, Pt, W and four nitrides, with no silicide or aluminide among them. They were listed beforehand, but the model was then changed after runs on closely related cycles, and a few weren't calculated. In rev-vdW-DF2 it grew the metal in 13 of 15 that did (7 if every adsorbate crowds every other, and 4 in RPBE), though two of those were only a Cu precursor's own decomposition. The count stayed at 13 until more of nitrogen's steps were added, which made it 14, but that came after these results had been seen, so the gain is no test. It grew the metal in just 2 of 12 more that had been set aside as poorer tests. It grew a conducting nitride in 2 of 10 that did, and only from 450 °C. Of 28 that gave an oxide, another nitride or nothing, it wrongly grew the conductor in 11 (4 with that crowding), and nothing in 14. With O₂ or O₃ as the only co-reactant, all 12 processes of Co, Cu, Ni and W really gave oxides, but it gave the metal in 7. It was off by a mean 122 K (23% of the absolute temperature; +89 K with its sign) in 11 lowest reported temperatures of growth, most of all on the nitrides, against 79 K for guessing their median. In 11 temperatures of decomposition, many only bounds and none on Cu or Ni, it was off by 264 K (51%; +264 K), or 135 K (26%; +84 K) with graphite, against 66 K. Those figures count as 650 °C the 2 that didn't grow below that, and the 7 that didn't decompose (1 with graphite)."], "members": [{"member": "Ru(0001)", "note": "The precursor's carbon has no sink in the model's main runs, so any that stays shuts the face, and limits the growth by assumption. A lack of deposition by the precursor alone, or a window's upper end, is therefore no sign that it's stable. In the other limit, if its carbon can also become graphite with no barrier, which may be too easy, the precursor alone first goes on depositing at 100 °C in rev-vdW-DF2. Only bare C atoms and chains become graphite, so any other fragments can jam the face, and delay that by over 100 K.", "optB88-vdW": 348.0}, {"member": "Ru(10-11)", "note": "Perhaps lower in RPBE. As the precursor lands, a ligand already lets go of much of its hold on the metal, so its binding includes that, and its first barriers aren't those of the whole molecule. Whether a search finds such a form is partly chance, and can make similar precursors' binding differ by over 2 eV. The precursor's carbon has no sink in the model's main runs, so any that stays shuts the face, and limits the growth by assumption. A lack of deposition by the precursor alone, or a window's upper end, is therefore no sign that it's stable. In the other limit, if its carbon can also become graphite with no barrier, which may be too easy, the precursor alone first goes on depositing at 75 °C in rev-vdW-DF2. Only bare C atoms and chains become graphite, so any other fragments can jam the face, and delay that by over 100 K.", "rev-vdW-DF2": 348.0, "optB88-vdW": 348.0}, {"member": "Ru(10-15)", "note": "Perhaps lower in rev-vdW-DF2, optB88-vdW and RPBE. In the model all sites are alike, and each fragment and top has the best place that was found, so on this face every site can act as the step's edge, and the terraces have no paths of their own. As the precursor lands, a ligand already lets go of much of its hold on the metal, so its binding includes that, and its first barriers aren't those of the whole molecule. Whether a search finds such a form is partly chance, and can make similar precursors' binding differ by over 2 eV. The precursor's carbon has no sink in the model's main runs, so any that stays shuts the face, and limits the growth by assumption. A lack of deposition by the precursor alone, or a window's upper end, is therefore no sign that it's stable. In the other limit, if its carbon can also become graphite with no barrier, which may be too easy, the precursor alone first goes on depositing at 50 °C in rev-vdW-DF2. Only bare C atoms and chains become graphite, so any other fragments can jam the face, and delay that by over 100 K.", "r²SCAN+rVV10": 348.0}]}, {"quantity": "the width of the film's window of self-limited growth up to 400 °C, in K (25 for each temperature in it)", "methods_and_checks": ["Our own mean-field simulations of thermal ALD on one face of the film, every 25 °C from 50 to 650 °C, with rate constants from plane-wave DFT: rev-vdW-DF2's structures and vibrations, and each functional's single points. Doses are 10 Pa of the precursor for 2 s and 100 Pa of each co-reactant for 10 s. optB88-vdW is close kin to rev-vdW-DF2, and RPBE has no dispersion, which can give a molecule a false barrier to landing. The model has only the film's own surface and buries free carbon only where a quantity says so, so it can miss the decomposition that ends a real window. It assumes that by-products never return, so that an uphill cycle can run, that a dose of Si or B limits itself, and that just one layer of a compound film can react in a cycle, and mixes freely. It also assumes that H and a co-reactant's own species don't crowd the precursor's, though in DFT's layers they do. Many windows rest on that, so a note gives rev-vdW-DF2's value with shared crowding where it differs. Each cycle has its own list of steps, whose choice can change a carbon-bearing precursor's growth hundreds of times, and decide whether there is any. A full layer can jam, since a step's products need their whole size in it, which can give a false lack of growth. Growth can be very sensitive to those sizes: making one residue 7% smaller cut one cycle's a hundredfold, and giving fragments that differ only in H their own sizes, in place of one, moved some onsets by over 200 K, in several functionals alike. Growth counts as the film's where it's near its composition, the precursor doesn't go on depositing with its residues, and no one foreign solid stays favoured, with over one atom a nm² of its foreign elements on the face, through all the doses (in unlimited growth, the precursor's) of the last cycle, or of most of the last ones where they swing. One usually is after some dose, so a real film may be impure. Growth doesn't count as self-limited where a longer dose of the precursor, or of a co-reactant with Al or Zn, was found to raise the deposit steeply, to several layers. All four functionals put every checked deposition from a halide, a carbonyl or RuO4 too far uphill, by about half of its enthalpy's mean size, so a lack of growth, or etching, may be false even where they agree. This model missed our pass mark against published processes (70% of each outcome right, and temperatures within 50 K, better than guessing their median and 75% in order). So did an earlier version, whose cases guided its changes. It ran at its own doses, on flat faces, and is fitted to no case, but wasn't built blind to any. Growth counted, self-limited or not, at any temperature that the paper tried, unless one foreign solid stayed favoured. The figures are rev-vdW-DF2's. Its new cases are too few for a pass. Of 6 processes that grew the metal, it grew it in 3, but all of those are just old cases with one more dose. In 6 that grew an oxide or a nitride, it grew no metal, but nothing else either. For 7 precursors, its temperatures of decomposition were a mean 219 K from the published ones (42% of the absolute temperature; +162 K with its sign), or 120 K (23%; +40 K) if their carbon can become graphite, against 85 K for guessing their median. Many of the published ones are only upper bounds, and one is disputed. On the old cases, which are no test of the changes, it grew the metal in 19 of the 24 that did (RPBE in 4, and rev-vdW-DF2 in 2 if every adsorbate crowds every other), and wrongly in 3 of the 11 that didn't. It was off by 78 K (16%; +58 K) in 18 lowest reported temperatures of growth, against 47 K for guessing, and by 267 K (50%; +255 K) in 8 of decomposition, or 126 K (24%; +37 K) with graphite, against 86 K. Temperatures outside 50 to 650 °C count as those ends, and without graphite 9 of the 15 precursors didn't decompose below 650 °C. Most of the processes that grew the metal burn the ligands of Ru, Rh or Ir, and none confirms the model's growth from a chloride, or of a silicide or an aluminide. The model also missed our pass mark on published processes for Co, Cu, Ni, Pt, W and four nitrides, with no silicide or aluminide among them. They were listed beforehand, but the model was then changed after runs on closely related cycles, and a few weren't calculated. In rev-vdW-DF2 it grew the metal in 13 of 15 that did (7 if every adsorbate crowds every other, and 4 in RPBE), though two of those were only a Cu precursor's own decomposition. The count stayed at 13 until more of nitrogen's steps were added, which made it 14, but that came after these results had been seen, so the gain is no test. It grew the metal in just 2 of 12 more that had been set aside as poorer tests. It grew a conducting nitride in 2 of 10 that did, and only from 450 °C. Of 28 that gave an oxide, another nitride or nothing, it wrongly grew the conductor in 11 (4 with that crowding), and nothing in 14. With O₂ or O₃ as the only co-reactant, all 12 processes of Co, Cu, Ni and W really gave oxides, but it gave the metal in 7. It was off by a mean 122 K (23% of the absolute temperature; +89 K with its sign) in 11 lowest reported temperatures of growth, most of all on the nitrides, against 79 K for guessing their median. In 11 temperatures of decomposition, many only bounds and none on Cu or Ni, it was off by 264 K (51%; +264 K), or 135 K (26%; +84 K) with graphite, against 66 K. Those figures count as 650 °C the 2 that didn't grow below that, and the 7 that didn't decompose (1 with graphite)."], "members": [{"member": "Ru(0001)", "note": "The precursor's carbon has no sink in the model's main runs, so any that stays shuts the face, and limits the growth by assumption. A lack of deposition by the precursor alone, or a window's upper end, is therefore no sign that it's stable. In the other limit, if its carbon can also become graphite with no barrier, which may be too easy, the precursor alone first goes on depositing at 100 °C in rev-vdW-DF2. Only bare C atoms and chains become graphite, so any other fragments can jam the face, and delay that by over 100 K.", "rev-vdW-DF2": 0.0, "r²SCAN+rVV10": 0.0, "optB88-vdW": 0.0}, {"member": "Ru(10-11)", "note": "As the precursor lands, a ligand already lets go of much of its hold on the metal, so its binding includes that, and its first barriers aren't those of the whole molecule. Whether a search finds such a form is partly chance, and can make similar precursors' binding differ by over 2 eV. The precursor's carbon has no sink in the model's main runs, so any that stays shuts the face, and limits the growth by assumption. A lack of deposition by the precursor alone, or a window's upper end, is therefore no sign that it's stable. In the other limit, if its carbon can also become graphite with no barrier, which may be too easy, the precursor alone first goes on depositing at 75 °C in rev-vdW-DF2. Only bare C atoms and chains become graphite, so any other fragments can jam the face, and delay that by over 100 K. At 350 to 375 °C in RPBE the cycles don't settle, but swing, and their mean is given. Such swings need the model's uniform layer, and may not be real.", "rev-vdW-DF2": 0.0, "r²SCAN+rVV10": 0.0, "optB88-vdW": 0.0}, {"member": "Ru(10-15)", "note": "In the model all sites are alike, and each fragment and top has the best place that was found, so on this face every site can act as the step's edge, and the terraces have no paths of their own. As the precursor lands, a ligand already lets go of much of its hold on the metal, so its binding includes that, and its first barriers aren't those of the whole molecule. Whether a search finds such a form is partly chance, and can make similar precursors' binding differ by over 2 eV. The precursor's carbon has no sink in the model's main runs, so any that stays shuts the face, and limits the growth by assumption. A lack of deposition by the precursor alone, or a window's upper end, is therefore no sign that it's stable. In the other limit, if its carbon can also become graphite with no barrier, which may be too easy, the precursor alone first goes on depositing at 50 °C in rev-vdW-DF2. Only bare C atoms and chains become graphite, so any other fragments can jam the face, and delay that by over 100 K. ", "rev-vdW-DF2": 0.0, "r²SCAN+rVV10": 0.0, "optB88-vdW": 0.0}]}]}